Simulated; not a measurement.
{"property": "how strain changes a point defect's energies", "host": "rock-salt MgO", "formula": "MgO", "defect": "Li on a site of Mg paired with Na on a site of Mg", "symbol": "Li_Mg–Na_Mg", "method": "Plane-wave PAW DFT, in a supercell of 160 sites with one k-point away from Γ, Gaussian smearing of 0.01 eV and no symmetry, at 0 K and without vibrations, dispersion or spin–orbit coupling. Each charge starts from its own lowest site, structure and spin, which a search of many sites, rebonded shapes and random moves had found in r²SCAN and HSE06, without strain and with an older build. HSE06 relaxed the atoms to 0.005 eV/Å without strain, and to 0.01 at each strain of the series. DD-r²SCAN, r²SCAN and HSEsol each moved the atoms again, without strain. Each method has its own lattice and elastic constants, and its cutoff's middle is 510 eV in HSE06, 570 eV in DD-r²SCAN, 570 eV in r²SCAN and 570 eV in HSEsol. DD-r²SCAN is a dielectric-dependent global hybrid on r²SCAN, whose 33.3% of exact exchange is the inverse of r²SCAN's optical permittivity. G₀W₀ gives only the slope of the host's gap, on r²SCAN's orbitals and lattice and among 6×6×6 k-points. Each relaxed cell was searched for lower electronic states, with an open shell's net spin held. A strained one starts from the unstrained structure and magnetic order, so another form may come lower under strain. Dipoles come from the stress less the perfect supercell's, averaged over the defect's own symmetry. Charged formation energies have Kumagai and Oba's correction, with r²SCAN's static permittivity and its slope in the strain. Their dipoles take the band edge's own slope, in place of the program's estimated offset.", "known_error": "Against measurements, and as a share of their mean size, HSE06 missed the volumes of 12 dopants in Si, Ge, GaAs and diamond by 20% on average, the pressure shifts of 16 levels in Si, Ge, GaAs and InP by 19%, and the traceless dipoles of 6 defects in Si and diamond by 26%, with every clear sign right. Most of those levels' shifts are largely the band's own. No other host was checked, and so no oxide or nitride.", "definitions": "Strain and stress are positive in tension. The conventional cell's a lies along x and its b in the plane of x and y, and tensors are listed as xx, yy, zz, yz, xz and xy. The elastic dipole is minus the formation energy's slope in the strain, with the atoms' chemical potentials fixed. The relaxation volume is that energy's slope in the pressure, where 1 Å³ is 6.24 meV/GPa. It's the crystal's change of volume at a fixed number of sites. An atom's listed neighbours are only its nearest, and may leave out bonds that are over about a tenth longer. A charged defect's values depend on where its electrons go, and have the Fermi level tied to the valence band's top unless they name the conduction band. Where a strain splits either edge, dipoles and slopes take its mean, while the series takes the highest valence state and the lowest conduction one. Under biaxial strain the crystal is a film on the named plane with a free face, and under uniaxial stress a bar along the named direction with free sides, both by linear elasticity. Slopes are for the printed orientation under each equivalent plane or direction. The series takes at each sign the one that lowers the energy most, as if the defect could turn. Each charge is oriented and turned by itself, so the difference of two charges' printed slopes needn't be a level's.", "notes": ["At the charge -2: In the search this pair lay above its separated parts at every Fermi level, so it isn't bound, and would last only while they can't move.", "All the methods share a supercell and k-point that needn't have the host's symmetry. Where an unpaired electron has nearly equal orbitals to choose from, that can pick one or turn the dipole.", "r²SCAN has no value for the charge 0, since its spin was shared out differently.", "r²SCAN has no value for the charge -1, since its spin was shared out differently."], "host_crystal": {"space_group": "Fm-3m", "a_b_c_Å": {"HSE06": [4.202, 4.202, 4.202], "DD-r²SCAN": [4.166, 4.166, 4.166], "r²SCAN": [4.204, 4.204, 4.204], "HSEsol": [4.175, 4.175, 4.175]}, "volume_per_atom_Å3": {"HSE06": 9.27, "DD-r²SCAN": 9.04, "r²SCAN": 9.29, "HSEsol": 9.1}, "bulk_modulus_GPa": {"HSE06": 167, "DD-r²SCAN": 181, "r²SCAN": 167, "HSEsol": 173}, "elastic_constants_in_HSE06_GPa": {"C11": 306, "C12": 97, "C44": 155}, "band_gap_eV": {"HSE06": 6.55, "DD-r²SCAN": 8.94, "r²SCAN": 5.69, "HSEsol": 6.69}, "gap_under_pressure_meV_per_GPa": {"HSE06": 64.5, "DD-r²SCAN": 64.7, "r²SCAN": 61.2, "HSEsol": 63.3, "G₀W₀": 73.0}, "dipole_to_add_per_unit_charge_for_the_conduction_band_in_HSE06_eV": [10.8, 10.8, 10.8, 0.0, 0.0, 0.0]}, "states": [{"charge": 0, "net_spin_μB": 2, "structure_in_HSE06": {"point_group_within_0.04_Å": "mm2", "in_words": "One Na has 6 O at 2.20 to 2.27 Å and 11 Mg at 2.94 to 3.01 Å, and lies on a site of Mg, which in the perfect crystal has 6 neighbours at a mean 2.10 Å. One Li has 4 O at 1.96 to 2.11 Å and 5 Mg at 2.67 to 2.81 Å, and lies 0.30 Å from a site of Mg, which in the perfect crystal has 6 neighbours at a mean 2.10 Å. The largest moments, in μB, are 0.68 on O and 0.68 on O.", "nearest_atoms_Å": ["Li 0.00 1.16 -1.16", "Na 0.00 -1.16 1.16", "O 0.00 0.96 -3.11", "O 0.00 3.11 -0.96", "O 2.09 0.93 -0.93", "O -2.09 0.93 -0.93", "O -2.20 -1.14 1.14", "O 2.20 -1.14 1.14", "O 0.00 -1.15 3.37", "O 0.00 -3.38 1.15", "O 0.00 1.10 1.24", "O 0.00 -1.24 -1.10", "Mg 0.00 3.05 -3.05", "Mg -2.08 3.04 -0.95", "Mg 2.08 3.04 -0.95", "Mg 2.08 0.95 -3.04", "Mg -2.08 0.95 -3.04", "Mg -2.09 -3.24 1.16", "Mg -2.09 -1.16 3.24", "Mg 0.00 -3.25 3.24"]}, "Bader_charges_and_volumes_in_HSE06": "Na +0.84 e and 6.4 Å³; Li +0.89 e and 2.9 Å³; the perfect host's Mg +1.74 e and 4.5 Å³; the perfect host's O -1.74 e and 14.1 Å³", "elastic_dipole_eV": {"HSE06": [6.0, 6.9, 6.9, -4.1, 0.0, 0.0], "DD-r²SCAN": [6.5, 7.7, 7.7, -3.3, 0.0, 0.0], "HSEsol": [5.6, 6.5, 6.5, -4.2, 0.0, 0.0]}, "relaxation_volume_Å3": {"HSE06": 6.4, "DD-r²SCAN": 6.5, "HSEsol": 5.8}, "slopes_of_the_formation_energy": {"meV_per_%_of_biaxial_strain": {"(0 0 1), (0 1 0)": {"HSE06": -86, "DD-r²SCAN": -96, "HSEsol": -82}, "(1 0 0)": {"HSE06": -100, "DD-r²SCAN": -115, "HSEsol": -97}}, "meV_per_%_of_strain_under_uniaxial_stress": {"[1 1 0], [1 -1 0], [1 0 -1], [1 0 1]": {"HSE06": -41, "DD-r²SCAN": -45, "HSEsol": -38}, "[0 1 1]": {"HSE06": -5, "DD-r²SCAN": -19, "HSEsol": 0}, "[0 1 -1]": {"HSE06": -90, "DD-r²SCAN": -89, "HSEsol": -90}}}}, {"charge": -1, "net_spin_μB": 1, "structure_in_HSE06": {"point_group_within_0.04_Å": "m", "in_words": "One Na has 6 O at 2.20 to 2.26 Å, 11 Mg at 2.92 to 3.01 Å and 1 Li at 3.09 Å, and lies on a site of Mg, which in the perfect crystal has 6 neighbours at a mean 2.10 Å. One Li has 5 O at 1.98 to 2.20 Å and 4 Mg at 2.80 to 2.83 Å, and lies 0.19 Å from a site of Mg, which in the perfect crystal has 6 neighbours at a mean 2.10 Å. The largest moments, in μB, are 0.68 on O.", "nearest_atoms_Å": ["Li 1.04 1.14 0.00", "Na -1.04 -1.14 0.00", "O 1.07 3.12 0.00", "O -1.07 1.06 0.00", "O 1.07 0.94 2.14", "O 1.07 0.94 -2.13", "O 3.23 0.96 0.00", "O -1.02 -1.16 -2.21", "O -1.02 -1.16 2.21", "O -3.25 -1.16 0.00", "O -1.04 -3.37 0.00", "O 1.22 -1.26 0.00", "Mg -1.02 3.05 0.00", "Mg 1.06 3.03 2.08", "Mg 1.06 3.03 -2.08", "Mg 3.15 3.04 0.00", "Mg -1.00 0.93 2.05", "Mg -1.01 0.93 -2.05", "Mg -3.12 0.93 0.00", "Mg -3.12 -1.15 2.08"]}, "Bader_charges_and_volumes_in_HSE06": "Na +0.83 e and 6.3 Å³; Li +0.89 e and 2.9 Å³", "elastic_dipole_eV": {"HSE06": [5.8, 7.1, 6.7, 0.0, 0.0, 2.4], "DD-r²SCAN": [6.1, 7.6, 7.1, 0.0, 0.0, 2.1], "HSEsol": [5.5, 6.7, 6.3, 0.0, 0.0, 2.5]}, "relaxation_volume_Å3": {"HSE06": 6.3, "DD-r²SCAN": 6.2, "HSEsol": 5.7}, "relaxation_volume_with_the_Fermi_level_at_the_conduction_band_Å3": {"HSE06": -4.1, "DD-r²SCAN": -4.2, "HSEsol": -4.4}, "slopes_of_the_formation_energy": {"meV_per_%_of_biaxial_strain": {"(0 0 1)": {"HSE06": -87, "DD-r²SCAN": -95, "HSEsol": -84}, "(0 1 0)": {"HSE06": -79, "DD-r²SCAN": -86, "HSEsol": -77}, "(1 0 0)": {"HSE06": -100, "DD-r²SCAN": -111, "HSEsol": -97}}, "meV_per_%_of_strain_under_uniaxial_stress": {"[1 1 0]": {"HSE06": -66, "DD-r²SCAN": -67, "HSEsol": -66}, "[1 -1 0]": {"HSE06": -17, "DD-r²SCAN": -22, "HSEsol": -12}, "[1 0 -1], [1 0 1]": {"HSE06": -38, "DD-r²SCAN": -40, "HSEsol": -36}, "[0 1 1], [0 1 -1]": {"HSE06": -48, "DD-r²SCAN": -52, "HSEsol": -45}}}}, {"charge": -2, "net_spin_μB": 0, "structure_in_HSE06": {"point_group_within_0.1_Å": "mm2", "in_words": "One Na has 6 O at 2.20 to 2.24 Å, 1 Li at 2.88 Å and 11 Mg at 2.90 to 2.98 Å, and lies on a site of Mg, which in the perfect crystal has 6 neighbours at a mean 2.10 Å. One Li has 6 O at 2.13 to 2.21 Å, 10 Mg at 2.88 to 2.95 Å and 1 Na at 2.88 Å, and lies on a site of Mg, which in the perfect crystal has 6 neighbours at a mean 2.10 Å.", "nearest_atoms_Å": ["Li 1.02 1.02 0.00", "Na -1.02 -1.02 0.00", "O 1.18 -1.11 0.00", "O -1.11 1.18 0.00", "O 1.06 1.06 2.15", "O 1.06 1.06 -2.15", "O -1.05 -1.05 -2.21", "O -1.05 -1.05 2.21", "O 3.23 1.06 0.00", "O 1.06 3.23 0.00", "O -3.26 -1.05 0.00", "O -1.05 -3.26 0.00", "Mg -1.01 1.04 2.04", "Mg 1.04 -1.01 -2.04", "Mg -1.01 1.04 -2.04", "Mg 1.04 -1.01 2.04", "Mg -1.01 3.15 0.00", "Mg 1.05 3.12 2.06", "Mg 3.12 1.05 -2.06", "Mg 1.04 -3.13 0.00"]}, "Bader_charges_and_volumes_in_HSE06": "Na +0.83 e and 6.2 Å³; Li +0.89 e and 2.9 Å³", "elastic_dipole_eV": {"HSE06": [8.1, 8.1, 7.6, 0.0, 0.0, -0.4], "DD-r²SCAN": [8.4, 8.4, 7.8, 0.0, 0.0, -0.4], "r²SCAN": [7.6, 7.6, 7.1, 0.0, 0.0, -0.4], "HSEsol": [7.9, 7.9, 7.3, 0.0, 0.0, -0.4]}, "relaxation_volume_Å3": {"HSE06": 7.6, "DD-r²SCAN": 7.3, "r²SCAN": 7.2, "HSEsol": 7.1}, "relaxation_volume_with_the_Fermi_level_at_the_conduction_band_Å3": {"HSE06": -13.0, "DD-r²SCAN": -13.5, "r²SCAN": -12.4, "HSEsol": -13.2}, "slopes_of_the_formation_energy": {"meV_per_%_of_biaxial_strain": {"(0 0 1)": {"HSE06": -114, "DD-r²SCAN": -121, "r²SCAN": -109, "HSEsol": -113}, "(0 1 0), (1 0 0)": {"HSE06": -105, "DD-r²SCAN": -112, "r²SCAN": -101, "HSEsol": -104}}, "meV_per_%_of_strain_under_uniaxial_stress": {"[1 1 0], [1 0 -1], [0 1 1], [1 0 1], [0 1 -1]": {"HSE06": -50, "DD-r²SCAN": -52, "r²SCAN": -48, "HSEsol": -48}, "[1 -1 0]": {"HSE06": -59, "DD-r²SCAN": -61, "r²SCAN": -56, "HSEsol": -57}}}}], "levels": [{"transition": "(0/-1)", "above_the_valence_band_eV": {"HSE06": 0.6, "DD-r²SCAN": 1.66, "HSEsol": 0.54}, "growth_of_its_distance_from_the_valence_band_meV_per_GPa": {"HSE06": -1, "DD-r²SCAN": -2, "HSEsol": 0}, "growth_of_its_distance_from_the_conduction_band_meV_per_GPa": {"HSE06": 65, "DD-r²SCAN": 67, "HSEsol": 64}}, {"transition": "(-1/-2)", "above_the_valence_band_eV": {"HSE06": 1.02, "DD-r²SCAN": 2.12, "HSEsol": 0.98}, "growth_of_its_distance_from_the_valence_band_meV_per_GPa": {"HSE06": 9, "DD-r²SCAN": 7, "HSEsol": 9}, "growth_of_its_distance_from_the_conduction_band_meV_per_GPa": {"HSE06": 56, "DD-r²SCAN": 58, "HSEsol": 54}}], "agreement_of_the_methods": "Each of the defect's volumes and slopes has 3 to 4 methods. Of the 24 that aren't close to zero, they agree on every sign, and their range is a median 10% of the largest size. They agree on the order of the charges' volumes.", "series_in_HSE06": {"hydrostatic_pressure": {"volume_change_%": [-1.5, 0.0, 1.5], "pressure_GPa": [2.59, 0.0, -2.42], "band_gap_eV": [6.718, 6.554, 6.395], "charge_0": {"change_in_formation_energy_meV": [97, 0, -102], "mean_distance_from_Na_to_its_6_nearest_O_Å": [2.212, 2.226, 2.241], "mean_distance_from_Li_to_its_4_nearest_O_Å": [2.025, 2.036, 2.047]}, "charge_-1": {"change_in_formation_energy_meV": [95, 0, -99], "mean_distance_from_Na_to_its_6_nearest_O_Å": [2.207, 2.22, 2.235], "mean_distance_from_Li_to_its_5_nearest_O_Å": [2.103, 2.115, 2.128]}, "charge_-2": {"change_in_formation_energy_meV": [116, 0, -119], "mean_distance_from_Na_to_its_6_nearest_O_Å": [2.206, 2.219, 2.231], "mean_distance_from_Li_to_its_6_nearest_O_Å": [2.155, 2.168, 2.182]}, "(0/-1)_above_the_valence_band_eV": [0.594, 0.597, 0.599], "(-1/-2)_above_the_valence_band_eV": [1.044, 1.023, 1.003]}, "biaxial_strain_on_(0 0 1)_unless_another_is_named": {"strain_%": [-2.0, -1.0, 0.0, 1.0, 2.0], "stress_GPa": [-7.76, -3.63, 0.0, 3.2, 6.02], "volume_change_per_unit_strain": 1.36, "band_gap_eV": [6.792, 6.671, 6.554, 6.392, 6.232], "rise_of_the_valence_top_beyond_its_mean_slope_meV": [51, 29, 0, 15, 28], "charge_0": {"plane": ["(0 0 1)", "(0 0 1)", null, "(1 0 0)", "(1 0 0)"], "change_in_formation_energy_meV": [160, 83, 0, -101, -202], "mean_distance_from_Na_to_its_6_nearest_O_Å": [2.201, 2.213, 2.226, 2.239, 2.251], "mean_distance_from_Li_to_its_4_nearest_O_Å": [2.005, 2.02, 2.036, 2.036, 2.037]}, "charge_-1": {"plane": ["(0 1 0)", "(0 1 0)", null, "(1 0 0)", "(1 0 0)"], "change_in_formation_energy_meV": [95, 48, 0, -118, -242], "mean_distance_from_Na_to_its_6_nearest_O_Å": [2.196, 2.208, 2.22, 2.233, 2.246], "mean_distance_from_Li_to_its_5_nearest_O_Å": [2.077, 2.096, 2.115, 2.123, 2.131]}, "charge_-2": {"plane": ["(0 1 0)", "(0 1 0)", null, "(0 0 1)", "(0 0 1)"], "change_in_formation_energy_meV": [80, 39, 0, -147, -302], "mean_distance_from_Na_to_its_6_nearest_O_Å": [2.196, 2.207, 2.219, 2.232, 2.244], "mean_distance_from_Li_to_its_6_nearest_O_Å": [2.143, 2.156, 2.168, 2.181, 2.195]}, "(0/-1)_above_the_valence_band_eV": [0.532, 0.561, 0.597, 0.579, 0.556], "(-1/-2)_above_the_valence_band_eV": [1.007, 1.015, 1.023, 0.994, 0.963]}, "uniaxial_stress_along_[1 1 0]_unless_another_is_named": {"strain_%": [-1.0, 0.0, 1.0], "stress_GPa": [-3.36, 0.0, 3.15], "volume_change_per_unit_strain": 0.65, "band_gap_eV": [6.59, 6.554, 6.438], "rise_of_the_valence_top_beyond_its_mean_slope_meV": [33, 0, 45], "charge_0": {"direction": ["[0 1 1]", null, "[0 1 -1]"], "change_in_formation_energy_meV": [-1, 0, -93], "mean_distance_from_Na_to_its_6_nearest_O_Å": [2.221, 2.226, 2.233], "mean_distance_from_Li_to_its_4_nearest_O_Å": [2.037, 2.036, 2.038]}, "charge_-1": {"direction": ["[1 -1 0]", null, "[1 1 0]"], "change_in_formation_energy_meV": [-21, 0, -113], "mean_distance_from_Na_to_its_6_nearest_O_Å": [2.213, 2.22, 2.226], "mean_distance_from_Li_to_its_5_nearest_O_Å": [2.112, 2.115, 2.119]}, "charge_-2": {"direction": ["[1 1 0]", null, "[1 -1 0]"], "change_in_formation_energy_meV": [-18, 0, -151], "mean_distance_from_Na_to_its_6_nearest_O_Å": [2.213, 2.219, 2.226], "mean_distance_from_Li_to_its_6_nearest_O_Å": [2.163, 2.168, 2.175]}, "(0/-1)_above_the_valence_band_eV": [0.577, 0.597, 0.577], "(-1/-2)_above_the_valence_band_eV": [1.026, 1.023, 0.984]}}, "run_times": ["HSE06 relaxation and search for lower states of the perfect supercell, in the DFT code (160 atoms): 27 s on one H100.", "HSE06 relaxation and search for lower states, in the DFT code, 3 runs (160 atoms): 26 to 40 s each on one H100.", "HSE06 relaxations and searches for lower states under strain of the perfect supercell, in the DFT code, 2 runs (160 atoms): 40 to 42 s each on one H100.", "HSE06 relaxations and searches for lower states under strain of the perfect supercell, in the DFT code, 6 runs (160 atoms): 38 to 85 s each on one H200.", "HSE06 relaxations and searches for lower states under strain, in the DFT code, 3 runs (160 atoms): 150 to 312 s each on one H100.", "DD-r²SCAN relaxation and search for lower states of the perfect supercell, in the DFT code (160 atoms): 33 s on one H200.", "DD-r²SCAN relaxation and search for lower states, in the DFT code, 3 runs (160 atoms): 35 to 71 s each on one H100.", "r²SCAN relaxation and search for lower states of the perfect supercell, in the DFT code (160 atoms): 104 s on 8 vCPUs (AMD EPYC).", "r²SCAN relaxation and search for lower states, in the DFT code, 3 runs (160 atoms): 131 to 454 s each on 8 vCPUs (AMD EPYC 9755).", "HSEsol relaxation and search for lower states of the perfect supercell, in the DFT code (160 atoms): 41 s on one H200.", "HSEsol relaxation and search for lower states, in the DFT code, 3 runs (160 atoms): 41 to 53 s each on one H100."]}